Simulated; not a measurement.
{"property": "nucleation of a metal on a surface: a small cluster, flat against heaped", "metal": "Re", "atoms": 6, "substrate": "monolayer 1T-HfS₂", "series": ["Re clusters on monolayer 1T-HfS₂, by the number of atoms", "Clusters of 6 atoms on monolayer 1T-HfS₂, by the metal", "Clusters of 6 Re atoms, by the substrate"], "slab": "It's one free-standing layer. Its cell has 48 atoms.", "method": "Plane-wave PAW DFT, with a dipole correction, a 2×2 k-mesh and 0.03 eV of Gaussian smearing, from which the energies are extrapolated to none. r²SCAN+rVV10 (cutoff 450 eV) chose the structures. PBEsol (420 eV) and rev-vdW-DF2 (420 eV) relaxed those again wherever they give a value, with no wider search. Each of these has its own lattice constant. HSE06+D3(BJ) (420 eV) gives single points on r²SCAN+rVV10's structures. In the DFT code each final energy had a search for lower electronic states with collinear spins, which doesn't try every magnetic order. There is no spin–orbit, zero-point or thermal term, and no vibrations were calculated. The free atom is in each method's lowest state, which needn't be the real atom's.", "search": "The learned potentials PET-MAD-S v1.6.0 and PET-OMat-S v1.0.0 (with D3) and a third one relaxed 490 random, grown and altered starts, and any that split or came within 4.3 Å of its periodic image was dropped. r²SCAN+rVV10 at 450 eV on a 1×1 k-mesh shifted off Γ began to relax 26 of their low structures, and went on with 5, of which 3 had the full settings. A potential also chose some of the relaxations' steps, but every structure here ends on DFT's own forces (at most 0.06 eV/Å, or 0.08 in the other relaxed methods).", "definitions": "A cluster is heaped if an atom sits on top of others, or stands over 1.2 Å above one and clearly further from the slab, so an upright one counts. Any other is called flat, and can be tilted, puckered or even three-dimensional. Either may be a saddle. One under which a bond of the slab has parted counts apart, as reacted. Reactions, alloying and defects weren't searched for. But for their difference, the energies are of the lower of flat and heaped, and a positive binding is a gain.", "known_errors": "This method missed our own marks against measurements. In r²SCAN+rVV10, dimers' binding on metals had a median error of 47% (0.09 eV; always guessing the measured median gives 34%), too strong in 6 of 14, with the right sign in 10 of 11 changes over 0.1 eV. Lone atoms' binding, nearly all on metals, had a median error of 26% (0.53 eV; always guessing the measured median gives 15%), too strong in 21 of 26, with the right sign in 48 of 62 changes over 0.1 eV. Whether the flat cluster of six is the lower gave the observed wetting in 50 of 59 pairs, and wrongly said 'wets' in 9 and 'does not wet' in 0, while guessing that metals alone are wetted gets 50. No nitride, silica or passivated face was among these. A search of twice the effort from another seed, on 25 random pairs of this sort, ended over 0.1 eV lower for 8 of 129 structures and as much higher for 1 (by at most 1.2 eV, or 11% of that one's binding against free atoms). It found 6 forms that the first hadn't, and missed 3. With a denser mesh (and a metal one layer thicker) or a wider sheet, the binding per atom of 12 clusters of four against free atoms moved by at most 0.09 eV (2%). Heaped less flat moved by at most 0.11 eV (10% of its mean size), but for one case whose new search missed the lowest heap, by 2.0 eV.", "doubts": ["Some of these results are doubtful; see the notes after them."], "note": "Its flat form's atoms differ in height by 0.9 Å, so that form isn't a level layer.", "energies_eV": {"binding per atom, against lone adatoms": {"r²SCAN+rVV10": 1.15, "PBEsol": 0.92, "rev-vdW-DF2": 1.11, "HSE06+D3(BJ)": 0.98}, "binding of the last atom, against a lone adatom": {"r²SCAN+rVV10": 2.45, "PBEsol": 2.22, "rev-vdW-DF2": 2.71}, "energy per atom over the bulk metal": {"r²SCAN+rVV10": 2.96, "PBEsol": 2.7, "rev-vdW-DF2": 2.69}, "binding per atom, against free atoms": {"r²SCAN+rVV10": 5.0, "PBEsol": 6.09, "rev-vdW-DF2": 5.39, "HSE06+D3(BJ)": 4.52}, "binding against two clusters, of 4 and 2 atoms": {"r²SCAN+rVV10": 4.31, "PBEsol": 4.16, "rev-vdW-DF2": 4.37, "HSE06+D3(BJ)": 3.4}}, "agreement_on_the_sign": {"binding per atom, against lone adatoms": "all 4 methods agree"}, "reacted_over_the_lowest_intact_in_r²SCAN+rVV10_eV": -1.08, "structures_in_r²SCAN+rVV10": {"surface_cell_ang": [[14.53, 0.0], [7.27, 12.59]], "flat": {"shape": "planar", "raised_atoms": 0, "distances_between_neighbours_ang": [2.24, 2.29, 2.34, 2.35, 2.39, 2.45, 2.54, 2.8, 2.87], "each_atom's_nearest_in_the_slab_ang": ["S 2.25", "S 2.42, Hf 2.75, S 2.78", "S 2.42", "S 2.45", "S 2.48, Hf 2.81", "S 2.32"], "heights_over_the_clean_slab's_highest_atom_but_H_ang": [1.77, 1.57, 2.24, 2.05, 1.75, 1.38], "largest_move_of_a_slab_atom_but_H_ang": 0.71, "bader_charge_e": 1.21, "atoms'_Hirshfeld_moments_muB": [0.2, -0.3, 1.0, -1.1, -0.2, 0.5], "moment_of_the_cell_muB": 0.0, "highest_filled_and_lowest_empty_level_on_the_mesh_from_the_vacuum_eV": [-4.77, -4.59], "binding_within_the_cluster_lifted_off_and_frozen_eV": 19.78, "binding_of_that_frozen_cluster_to_the_slab_eV": 7.47, "distance_to_its_periodic_image_ang": 9.6, "atoms_from_its_middle_ang": ["Re -0.20 -0.66 -0.02", "Re 0.44 1.59 -0.22", "Re -1.92 1.59 0.45", "Re -2.53 -0.55 0.26", "Re 1.74 -2.05 -0.05", "Re 2.48 0.08 -0.41"], "nearest_slab_atoms_ang": ["S -0.15 -1.00 -2.24", "S 4.35 -0.69 -1.53", "S 2.27 2.55 -1.47", "S -1.69 2.46 -1.80", "S -3.32 -0.80 -2.05", "S 2.07 -3.99 -1.55", "Hf 0.42 1.31 -2.96", "Hf 2.18 -1.69 -2.80", "Hf 3.93 1.32 -3.05"]}, "heaped": {"shape": "three-dimensional", "raised_atoms": 3, "distances_between_neighbours_ang": [2.43, 2.43, 2.43, 2.43, 2.43, 2.43, 2.43, 2.44, 2.44, 2.59, 2.59, 2.59], "each_atom's_nearest_in_the_slab_ang": ["S 3.97", "S 3.97", "S 3.97", "S 2.38, S 2.58, S 2.58", "S 2.38, S 2.58, S 2.58", "S 2.38, S 2.58, S 2.58"], "heights_over_the_clean_slab's_highest_atom_but_H_ang": [3.15, 3.14, 3.14, 1.2, 1.19, 1.2], "largest_move_of_a_slab_atom_but_H_ang": 0.66, "bader_charge_e": 1.58, "atoms'_Hirshfeld_moments_muB": [0.8, 0.8, 0.8, -0.3, -0.3, -0.3], "moment_of_the_cell_muB": 1.9, "work_function_eV": 4.31, "binding_within_the_cluster_lifted_off_and_frozen_eV": 23.29, "binding_of_that_frozen_cluster_to_the_slab_eV": 6.7, "distance_to_its_periodic_image_ang": 11.9, "atoms_from_its_middle_ang": ["Re 1.22 0.71 0.98", "Re -1.22 0.70 0.97", "Re 0.00 -1.41 0.97", "Re 1.30 -0.75 -0.97", "Re -1.30 -0.75 -0.98", "Re 0.00 1.50 -0.97"], "nearest_slab_atoms_ang": ["S 0.00 0.00 -2.83", "S -1.77 -2.96 -2.22", "S -3.45 -0.05 -2.22", "S 1.68 3.01 -2.23", "S 3.45 -0.05 -2.23", "S 1.77 -2.96 -2.22", "S -1.68 3.01 -2.22", "Hf -1.94 -1.12 -4.08", "Hf 1.94 -1.12 -4.08", "Hf 0.00 2.24 -4.08"]}, "reacted": {"shape": "planar", "distances_between_neighbours_ang": [2.26, 2.33, 2.4, 2.43, 2.53, 2.63, 2.66, 2.83, 2.89], "each_atom's_nearest_in_the_slab_ang": ["S 2.21, S 2.51", "S 2.44, Hf 2.80", "S 2.35, S 2.39, S 2.43", "S 2.31, S 2.43, S 2.60, Hf 2.62", "S 2.27", "S 2.32"], "heights_over_the_clean_slab's_highest_atom_but_H_ang": [1.35, 0.42, 0.8, 0.17, 1.28, 1.91], "slab_bonds_parted": {"Hf–S": 4}, "largest_move_of_a_slab_atom_but_H_ang": 3.29, "bader_charge_e": 0.69, "atoms'_Hirshfeld_moments_muB": [-0.1, -0.2, 0.2, -0.2, -0.1, 0.8], "moment_of_the_cell_muB": 0.0, "highest_filled_and_lowest_empty_level_on_the_mesh_from_the_vacuum_eV": [-4.97, -4.75], "distance_to_its_periodic_image_ang": 8.8, "atoms_from_its_middle_ang": ["Re 0.92 1.32 0.36", "Re -0.48 -0.57 -0.57", "Re -1.91 1.35 -0.19", "Re -3.06 -0.97 -0.82", "Re 1.60 -1.42 0.29", "Re 2.94 0.29 0.92"], "nearest_slab_atoms_ang": ["S -0.65 2.08 1.71", "S 2.13 -3.19 -1.04", "S -4.23 0.96 -0.30", "S 4.07 0.34 -1.10", "S -1.45 -2.77 -1.00", "S -1.81 3.68 -0.88", "S 1.93 3.31 -0.77", "S -5.06 -2.62 -0.96", "Hf -1.73 -0.77 -3.07", "Hf 1.91 -0.73 -2.34", "Hf -5.20 -0.61 -2.57", "Hf -3.47 2.35 -2.34", "Hf -0.05 2.25 -2.16", "Hf -3.38 -3.74 -2.51"]}}, "states_in_HSE06+D3(BJ)": {"flat": {"moment_of_the_cell_muB": 0.0, "highest_filled_and_lowest_empty_level_on_the_mesh_from_the_vacuum_eV": [-4.75, -4.41]}, "heaped": {"moment_of_the_cell_muB": 3.0, "work_function_eV": 4.23}, "clean slab": {"band_edges_from_the_vacuum_on_a_3x3_mesh_through_Gamma_eV": [-7.02, -4.89]}}, "lone_adatom": {"binding_against_the_free_atom_eV": {"r²SCAN+rVV10": 3.85, "PBEsol": 5.17, "rev-vdW-DF2": 4.28, "HSE06+D3(BJ)": 3.55}, "in_r²SCAN+rVV10": {"each_atom's_nearest_in_the_slab_ang": ["S 2.28, S 2.29, S 2.29"], "heights_over_the_clean_slab's_highest_atom_but_H_ang": [0.59], "largest_move_of_a_slab_atom_but_H_ang": 0.22, "bader_charge_e": 0.37, "atoms'_Hirshfeld_moments_muB": [0.8], "moment_of_the_cell_muB": 1.0, "highest_filled_and_lowest_empty_level_on_the_mesh_from_the_vacuum_eV": [-5.4, -5.22]}}, "free_atom's_unpaired_electrons": {"r²SCAN+rVV10": 5.0, "PBEsol": 5.0, "rev-vdW-DF2": 5.0, "HSE06+D3(BJ)": 5.0}, "bulk_metal_cohesive_energy_eV": {"r²SCAN+rVV10": 7.96, "PBEsol": 8.79, "rev-vdW-DF2": 8.08}, "clean_slab_in_r²SCAN+rVV10": {"band_edges_from_the_vacuum_on_a_3x3_mesh_through_Gamma_eV": [-6.71, -5.08]}, "other_runs": "Those of the lone adatom, the clean slab and the other references are in this pair's record of two atoms, and each smaller cluster's in its own.", "notes_on_the_results": {"doubts": ["With 3 Re, a heaped structure that was about 1.0 eV lower on the rough settings didn't keep that form as it was relaxed further. So the heaped one that is left lies high, and the energies that would rest on it are left out.", "With 6 Re, a flat structure that was about 0.9 eV lower on the rough settings didn't keep that form as it was relaxed further. So the flat one that is left lies high, and the energies that would rest on it are left out.", "With 5 Re a learned potential gave a lower structure that came too near its periodic image, such as an endless chain, so a larger cell may hold a lower and longer shape.", "With 2, 3, 4, 5 and 6 Re a reacted structure lies lower in r²SCAN+rVV10, so the intact ones that the energies use are only metastable.", "The program questioned the state or energy of the flat cluster in HSE06+D3(BJ) (dispersion_reference_change), the heaped cluster in r²SCAN+rVV10 (unconfirmed_state) and the heaped cluster in HSE06+D3(BJ) (excitonic_instability)."]}, "run_times": ["relaxations with a learned potential, and not DFT, 5 runs (54 atoms): 1 to 16 s each on one shared H100.", "search for a cluster's structures on the learned potential PET-MAD-S v1.6.0 (54 atoms): 517 s on 8 vCPUs (AMD EPYC).", "search for a cluster's structures on the learned potential PET-OMat-S v1.0.0 (54 atoms): 301 s on 8 vCPUs (AMD EPYC).", "r²SCAN+rVV10 points of a first look at a cluster, in the DFT code, 12 runs (54 atoms): 16 to 24 s each on one H100.", "r²SCAN+rVV10 points of a first look at a cluster (first steps chosen on PET-MAD-S v1.6.0, corrected to them), in the DFT code, 7 runs (54 atoms): 25 to 40 s each on one H100.", "r²SCAN+rVV10 points of a first look at a cluster (first steps chosen on PET-OMat-S v1.0.0, corrected to them), in the DFT code, 7 runs (54 atoms): 23 to 29 s each on one H100.", "r²SCAN+rVV10 points that relax a cluster, in the DFT code, 3 runs (54 atoms): 16 to 54 s each on one H100.", "r²SCAN+rVV10 points that relax a cluster (first steps chosen on PET-OMat-S v1.0.0, corrected to them), in the DFT code (54 atoms): 17 s on one H100.", "r²SCAN+rVV10 points that relax a cluster (first steps chosen on PET-MAD-S v1.6.0, corrected to them), in the DFT code (54 atoms): 25 s on one H100.", "r²SCAN+rVV10 points that relax a cluster, with the search for lower states (first steps chosen on PET-MAD-S v1.6.0, corrected to them), in the DFT code (54 atoms): 48 s on one H100.", "r²SCAN+rVV10 points that relax a cluster, with the search for lower states (first steps chosen on PET-OMat-S v1.0.0, corrected to them), in the DFT code (54 atoms): 65 s on one H100.", "r²SCAN+rVV10 points that relax a cluster, with the search for lower states, in the DFT code (54 atoms): 37 s on one H100.", "PBEsol points that relax a cluster, with the search for lower states (first steps chosen on PET-MAD-S v1.6.0, corrected to them), in the DFT code (54 atoms): 40 s on one H100.", "rev-vdW-DF2 points that relax a cluster, with the search for lower states (first steps chosen on PET-MAD-S v1.6.0, corrected to them), in the DFT code (54 atoms): 43 s on one H100.", "HSE06+D3(BJ) single point of a cluster on its slab, with the search for lower states, in the DFT code, 2 runs (54 atoms): 73 to 134 s each on one H100.", "r²SCAN+rVV10 single points of a cluster lifted off its slab, with the search for lower states, in the DFT code, 2 runs (6 atoms): 15 to 25 s each on one H100.", "PBEsol points that relax a cluster, with the search for lower states (first steps chosen on PET-OMat-S v1.0.0, corrected to them), in the DFT code (54 atoms): 31 s on one H100.", "rev-vdW-DF2 points that relax a cluster, with the search for lower states (first steps chosen on PET-OMat-S v1.0.0, corrected to them), in the DFT code (54 atoms): 33 s on one H100."]}